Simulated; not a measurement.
{"material": "Ia-3 Dy₂O₃(110) on Pm-3m SrTiO₃(110)", "family": "junctions of semiconductors and insulators", "design": {"substrate": "SrTiO3", "film": "Dy2O3", "fit": 1}, "method": "One abrupt interface between two stoichiometric slabs in vacuum, at 0 K, with the film strained to the substrate. Indices are on the axes of each space group's standard setting. Each crystal was relaxed beforehand in r²SCAN+rVV10 in VASP. The learned potential PET-MAD ranked its faces and endings, and with D3 chose the arrangement, and but for magnetic metals and some other magnets set the film's thinning and inner displacements and each slab's far face, which DFT holds as they are. r²SCAN+rVV10 in our DFT code (PAW, 480 eV, dipole correction) relaxed up to 6 Å on each side of the interface, and the same atoms of each slab alone, for up to three pairs of endings. The values are those of the pair with the highest work of separation less the cost of its two cuts, which is the potential's less what the bare slabs gain in DFT. Band edges are those of the unstrained bulk crystals in HSE06, plus any spin–orbit shift from r²SCAN in VASP, lined up by the atoms' potentials in each slab's middle, and followed to the interface along any field there.", "check_against_measurements": {"summary": "The valence offsets were compared with published measurements on 103 pairs, whatever face was measured, and the conduction offsets on 40, many of them derived from measured gaps. They were 0.91 and 0.93 eV off (root mean square). Half of the valence offsets were within 0.38 eV, but 19 missed by over 1 eV, and the worst by 3.9 eV. Sorted afterwards, those with a face that is said to be made neutral by a partly filled plane, or with a warning of a field, did no better than predicting no change, and those with a gap of over 6 eV were about 1.2 eV off. The work and the dipole are unchecked. About a fifth of the library was added after this comparison: most of its magnets, ordered alloys and semimetals, every crystal of over 24 atoms, and those with Pr, Nd or a noble gas.", "properties": {"valence offset": {"bar": "missed, with a mean error in a change of 0.92 eV, against a bar of 0.35 and 1.76 for predicting no change", "least_change_taken_as_resolved": "0.95 eV"}, "conduction offset": {"bar": "missed, with a mean error in a change of 0.70 eV, against a bar of 0.35 and 1.42 for predicting no change", "least_change_taken_as_resolved": "0.95 eV"}}}, "known_limit": "Where our DFT code holds a lanthanide's 4f shell in the core, it uses pslibrary's PAW files with an added f projector. That projector was set by agreement with VASP, so a repeat in VASP isn't wholly independent.", "warnings": ["The 4f electrons of Dy are held in the core, as for a trivalent atom, by pslibrary's PAW files with an added f projector that was set by agreement with VASP.", "Only those faces of Dy₂O₃ that have small cells were tried, so it may have one of lower energy.", "Nothing tests how far the two crystals would react in time, or whether this interface could be grown. Other faces, endings or oxygen contents can give very different values."], "caution": "Some of these results are doubtful; see the notes after them.", "substrate": {"formula": "SrTiO3", "space_group": "Pm-3m", "lattice_lengths_A": [3.902, 3.902, 3.902], "face": "(110)", "cells_in_the_ending": 1, "outer_planes_before_relaxing": "O, SrTiO at 1.4 Å, O₂ at 2.8 Å (the cut goes through a plane of O₂, and leaves it partly filled, with O)", "on_the_relaxed_bare_face": "each element's outermost atom lies at a depth of 0.0 Å for O, 1.0 Å for Ti and 1.0 Å for Sr", "hse06_gap_eV": 3.34, "r2scan_rvv10_gap_without_spin_orbit_coupling_eV": 2.27, "spin_orbit_coupling_included": true, "bare_ionisation_energy_eV": 7.16, "bare_electron_affinity_eV": 3.83}, "film": {"formula": "Dy2O3", "space_group": "Ia-3", "lattice_lengths_A": [10.57, 10.57, 10.57], "face": "(110)", "cells_in_the_ending": 1, "outer_planes_before_relaxing": "Dy₃O₃, DyO₃ at 0.4 Å, DyO₃ at 1.9 Å, Dy₃O₂ at 2.2 Å", "on_the_relaxed_bare_face": "each element's outermost atom lies at a depth of 0.0 Å for O and 0.1 Å for Dy", "note": "The lattice lengths are the unstrained crystal's, and the bare levels the strained film's.", "hse06_gap_eV": 5.49, "r2scan_rvv10_gap_without_spin_orbit_coupling_eV": 4.43, "spin_orbit_coupling_included": true, "bare_ionisation_energy_eV": 5.98, "bare_electron_affinity_eV": 0.49}, "fit": "1 cell of Dy₂O₃(110) on 4 of SrTiO₃(110), with [1-1-1] along [1-12], in 86.1 Å² and 240 atoms; the film is strained by +4.4% and +4.4% in the plane and −3.2% along its normal", "values": {"valence_offset_eV": 0.63, "conduction_offset_eV": 2.79, "work_of_separation_J_per_m2": 1.37, "shortest_distance_across_A": 2.17, "interface_dipole_eV": -0.56, "alignment": "staggered (type II), with the lower conduction edge in SrTiO₃ and the higher valence edge in Dy₂O₃"}, "standard_errors": {"work_of_separation_J_per_m2": 0.01, "valence_offset_eV": 0.07, "conduction_offset_eV": 0.07, "interface_dipole_eV": 0.15, "shortest_distance_across_A": 0.03}, "definitions": {"valence_offset_eV": "The film's valence edge less the substrate's.", "conduction_offset_eV": "The film's conduction edge less the substrate's.", "work_of_separation_J_per_m2": "The energy to part the interface into two relaxed slabs, with the film still strained.", "shortest_distance_across_A": "The shortest distance between an atom of the substrate and one of the film.", "interface_dipole_eV": "How far joining raises the film's levels against the substrate's, from where a common vacuum level puts them.", "standard_errors": "Rough allowances for tied endings, a field in a slab, charge in r²SCAN's bands or a semimetal's gap on the k-mesh. They aren't statistical, and leave out the method's own error."}, "search": ["the learned potential PET-MAD, with D3's dispersion, relaxed 32 placings of 2 pairs of endings, and has a work of separation of 1.41 J/m² for this one", "SrTiO₃ ends, before relaxing and in one cell of its face, in O, SrTiO at 1.4 Å, O₂ at 2.8 Å (the cut goes through a plane of O₂, and leaves it partly filled, with O)", "Dy₂O₃ ends, before relaxing and in one cell of its face, in Dy₃O₃, DyO₃ at 0.4 Å, DyO₃ at 1.9 Å, Dy₃O₂ at 2.2 Å", "the potential has no spin, and was given Y in place of Dy"], "other_endings": ["in the same DFT with Dy₂O₃ ending in DyO₃, Dy₃O₂ at 0.4 Å, O at 0.6 Å, Dy₃O₃ at 2.1 Å, which ranks 0.02 J/m² behind: valence offset +0.77 eV, conduction offset +2.92 eV, dipole −0.26 eV and work of separation 1.35 J/m², with a bare ionisation energy of 6.13 eV for Dy₂O₃ and Dy–O nearest across (its joined cell's furthest atom, of Sr, moved 0.73 Å)", "another pair of endings ties with the first, in this ranking or in the potential's alone, so its values could have come first"], "bonding": "shortest distance across 2.17 Å (Dy–O, the film's atom first); contacts within 1.17 times their covalent radii and 0.7 Å of both atoms' shortest: Dy–O 4.6 per nm² at 2.17–2.27 Å, O–Sr 4.6 per nm² at 2.47–2.84 Å", "structure": {"cell_A": [[7.804, 5.518, 0.0], [-7.804, 5.518, 0.0], [0.0, 0.0, 50.4]], "symbols": "O Sr Ti O O O Sr Ti O O O Sr Ti O O O Sr Ti O O O Sr Ti O O O Sr Ti O O O Sr Ti O O O Sr Ti O O O Sr Ti O O O Sr Ti O O O Sr Ti O O O Sr Ti O O O Sr Ti O O O Sr Ti O O O Sr Ti O O O Sr Ti O O O Sr Ti O O O Sr Ti O O O Sr Ti O O O Sr Ti O O O Sr Ti O O O Sr Ti O O O Sr Ti O O O Sr Ti O O O Sr Ti O O O Sr Ti O O O Sr Ti O O O Sr Ti O O O Dy O O Dy Dy O O Dy O Dy O O O Dy Dy O O O Dy O Dy O O Dy Dy O O Dy O Dy O O O Dy Dy O O O Dy O Dy O O Dy Dy O O Dy O Dy O O O Dy Dy O O O Dy O Dy O O Dy Dy O O Dy O Dy O O O Dy Dy O O O Dy O Dy O O Dy Dy O O Dy O Dy O O O Dy Dy O O O Dy", "substrate_atoms": 140, "positions_from_the_learned_potential_A": [[5.86, 4.44, 6.58], [-3.9, 5.59, 7.66], [-1.95, 8.55, 7.61], [-3.9, 8.12, 7.49], [-1.95, 6.72, 8.9], [-1.95, 9.48, 9.16], [3.9, 2.79, 10.43], [-1.95, 5.58, 10.39], [-3.9, 5.5, 10.39], [-1.95, 9.66, 11.78], [-1.95, 6.9, 11.78], [-3.9, 5.52, 13.16], [-1.95, 8.28, 13.16], [-3.9, 8.28, 13.16], [-1.95, 6.9, 14.54], [-1.95, 9.66, 14.54], [3.9, 2.76, 15.92], [-1.95, 5.52, 15.92], [-3.9, 5.52, 15.92], [-1.95, 9.66, 17.3], [-1.95, 6.9, 17.3], [-3.9, 5.52, 18.68], [-1.95, 8.28, 18.68], [3.9, 2.76, 18.68], [-1.94, 6.95, 20.17], [5.85, 4.19, 19.97], [3.9, 2.77, 21.31], [-2.0, 5.55, 21.51], [-3.9, 5.48, 21.41], [-1.96, 9.33, 22.53], [-1.95, 6.49, 23.1], [-3.97, 5.46, 24.66], [-1.96, 8.36, 24.02], [-3.89, 8.02, 24.11], [5.82, 4.23, 25.17], [1.95, 4.44, 6.58], [0.0, 0.07, 7.66], [1.95, 3.03, 7.61], [0.0, 2.6, 7.49], [-5.85, 6.72, 8.9], [1.95, 3.96, 9.16], [0.0, 2.79, 10.43], [-5.85, 5.58, 10.39], [0.0, 11.02, 10.39], [1.95, 4.14, 11.78], [1.95, 1.38, 11.78], [0.0, 0.0, 13.16], [1.95, 2.76, 13.16], [-0.0, 2.76, 13.16], [1.95, 1.38, 14.54], [1.95, 4.14, 14.54], [-0.0, 2.76, 15.92], [-5.85, 5.52, 15.92], [0.0, 0.0, 15.92], [1.95, 4.14, 17.3], [1.95, 1.38, 17.3], [0.0, 0.0, 18.68], [1.95, 2.76, 18.68], [-0.0, 2.76, 18.68], [1.95, 1.43, 20.18], [1.97, 4.2, 19.97], [-0.02, 2.77, 21.32], [-5.89, 5.54, 21.48], [0.02, 10.99, 21.41], [1.97, 3.81, 22.53], [-5.85, 6.51, 23.12], [0.01, 0.03, 24.54], [1.97, 2.8, 23.98], [0.02, 2.59, 24.14], [2.03, 4.13, 25.23], [-5.85, 4.44, 6.58], [0.0, 5.59, 7.66], [1.95, 8.55, 7.61], [0.0, 8.12, 7.49], [1.95, 6.72, 8.9], [1.95, 9.48, 9.16], [0.0, 8.31, 10.43], [1.95, 5.58, 10.39], [0.0, 5.5, 10.39], [1.95, 9.66, 11.78], [1.95, 6.9, 11.78], [-0.0, 5.52, 13.16], [1.95, 8.28, 13.16], [-0.0, 8.28, 13.16], [1.95, 6.9, 14.54], [1.95, 9.66, 14.54], [-0.0, 8.28, 15.92], [1.95, 5.52, 15.92], [-0.0, 5.52, 15.92], [1.95, 9.66, 17.3], [1.95, 6.9, 17.3], [-0.0, 5.52, 18.68], [1.95, 8.28, 18.68], [-0.0, 8.28, 18.68], [1.96, 6.95, 20.18], [-5.85, 4.18, 19.98], [-0.02, 8.29, 21.33], [1.89, 5.54, 21.46], [0.02, 5.47, 21.41], [1.94, 9.34, 22.56], [1.93, 6.51, 23.11], [0.04, 5.49, 24.63], [1.91, 8.32, 24.0], [-0.03, 8.03, 24.12], [1.88, 9.56, 25.3], [-1.95, 4.44, 6.58], [3.9, 5.59, 7.66], [-1.95, 3.03, 7.61], [3.9, 8.12, 7.49], [5.85, 6.72, 8.9], [-1.95, 3.96, 9.16], [-3.9, 2.79, 10.43], [5.85, 5.58, 10.39], [3.9, 5.5, 10.39], [-1.95, 4.14, 11.78], [5.85, 6.9, 11.78], [3.9, 5.52, 13.16], [-1.95, 2.76, 13.16], [3.9, 8.28, 13.16], [5.85, 6.9, 14.54], [-1.95, 4.14, 14.54], [3.9, 8.28, 15.92], [5.85, 5.52, 15.92], [3.9, 5.52, 15.92], [-1.95, 4.14, 17.3], [5.85, 6.9, 17.3], [3.9, 5.52, 18.68], [-1.95, 2.76, 18.68], [3.9, 8.28, 18.68], [-1.95, 1.41, 20.16], [-1.95, 4.17, 19.98], [-3.91, 2.79, 21.32], [5.82, 5.54, 21.46], [3.92, 5.49, 21.48], [-1.95, 3.82, 22.55], [5.9, 6.56, 23.08], [3.92, 5.54, 24.34], [-1.95, 2.84, 24.01], [3.92, 8.07, 24.14], [-1.93, 4.16, 25.26], [-6.02, 5.45, 43.82], [4.29, 6.87, 43.6], [5.94, 5.42, 43.75], [-2.11, 6.13, 43.56], [0.02, 1.21, 43.44], [-0.02, 6.81, 43.43], [2.11, 7.67, 43.51], [1.72, 2.66, 43.23], [-4.3, 6.73, 43.3], [-1.91, 2.69, 43.23], [1.72, 9.5, 42.17], [0.24, 5.27, 41.99], [3.83, 5.67, 41.9], [-0.31, 8.24, 41.88], [5.82, 4.37, 41.8], [-1.98, 4.47, 41.9], [-3.62, 8.27, 41.69], [0.05, 0.1, 41.58], [-4.18, 5.25, 41.65], [2.21, 4.0, 41.59], [-2.1, 2.76, 40.28], [0.29, 6.78, 40.14], [2.11, 8.29, 40.21], [1.77, 2.37, 40.03], [-3.91, 6.82, 39.95], [3.89, 6.83, 39.93], [-1.8, 5.74, 39.89], [5.65, 5.34, 39.72], [-0.31, 1.34, 39.74], [2.02, 5.38, 39.65], [-2.25, 4.06, 38.36], [-3.66, 8.4, 38.32], [-0.09, 7.98, 38.32], [-4.25, 5.4, 38.2], [1.93, 9.26, 38.15], [1.94, 3.68, 38.15], [-7.49, 5.39, 38.11], [3.95, 7.98, 37.98], [-0.28, 2.88, 37.98], [-1.69, 9.58, 37.94], [1.81, 5.39, 36.65], [-3.64, 6.86, 36.56], [-1.79, 5.34, 36.57], [5.67, 5.74, 36.44], [-0.02, 6.83, 36.34], [-0.02, 1.31, 36.34], [2.09, 2.39, 36.24], [1.75, 8.31, 36.12], [3.6, 6.8, 36.12], [-1.85, 8.26, 36.04], [1.66, 4.08, 34.75], [0.24, 10.77, 34.7], [-3.99, 5.68, 34.7], [-0.35, 2.74, 34.58], [-1.97, 4.4, 34.53], [5.83, 4.45, 34.53], [-3.59, 2.74, 34.49], [0.05, 5.68, 34.37], [3.62, 5.26, 34.36], [-5.6, 4.07, 34.32], [-2.1, 8.26, 33.03], [0.26, 1.27, 32.94], [2.11, 2.79, 32.95], [1.77, 7.92, 32.82], [3.89, 6.83, 32.72], [-3.92, 6.83, 32.72], [6.0, 5.74, 32.63], [-2.15, 5.34, 32.5], [-0.3, 6.86, 32.51], [-5.75, 5.39, 32.42], [5.55, 4.06, 31.11], [-3.64, 2.89, 31.09], [-0.11, 2.46, 31.1], [3.54, 5.4, 30.93], [1.92, 3.74, 30.95], [1.92, 9.21, 30.9], [0.32, 5.39, 30.89], [-3.87, 7.97, 30.77], [-0.26, 8.41, 30.78], [-1.66, 4.07, 30.75], [-6.05, 5.41, 29.38], [4.17, 6.91, 29.25], [6.01, 5.44, 29.4], [-2.09, 5.8, 29.25], [-0.02, 1.34, 29.02], [0.02, 6.89, 29.0], [2.13, 7.92, 29.0], [1.7, 2.83, 28.91], [-4.17, 6.83, 28.82], [-1.86, 2.79, 28.75], [1.59, 9.68, 27.53], [0.19, 5.3, 27.31], [3.89, 5.8, 27.31], [-0.31, 8.48, 27.61], [5.85, 4.38, 27.42], [-1.96, 4.5, 27.48], [4.15, 2.95, 27.53], [0.01, 0.25, 27.02], [-4.05, 5.21, 27.16], [2.34, 4.28, 27.37]], "relaxed_positions_A": [[5.86, 4.44, 6.58], [-3.9, 5.59, 7.66], [-1.95, 8.55, 7.61], [-3.9, 8.12, 7.49], [-1.95, 6.72, 8.9], [-1.95, 9.48, 9.16], [3.9, 2.79, 10.43], [-1.95, 5.58, 10.39], [-3.9, 5.5, 10.39], [-1.95, 9.66, 11.78], [-1.95, 6.9, 11.78], [-3.9, 5.52, 13.16], [-1.95, 8.28, 13.16], [-3.9, 8.28, 13.16], [-1.95, 6.9, 14.54], [-1.95, 9.66, 14.54], [3.9, 2.76, 15.92], [-1.95, 5.52, 15.92], [-3.9, 5.52, 15.92], [-1.95, 9.66, 17.3], [-1.95, 6.9, 17.3], [-3.9, 5.52, 18.68], [-1.95, 8.28, 18.68], [3.9, 2.76, 18.68], [-1.95, 6.95, 20.16], [5.85, 4.19, 19.97], [3.91, 2.77, 21.32], [-1.99, 5.55, 21.51], [-3.9, 5.48, 21.39], [-1.96, 9.34, 22.53], [-1.95, 6.5, 23.09], [-3.97, 5.46, 24.65], [-1.96, 8.37, 24.02], [-3.89, 8.03, 24.1], [5.83, 4.25, 25.16], [1.95, 4.44, 6.58], [0.0, 0.07, 7.66], [1.95, 3.03, 7.61], [0.0, 2.6, 7.49], [-5.85, 6.72, 8.9], [1.95, 3.96, 9.16], [0.0, 2.79, 10.43], [-5.85, 5.58, 10.39], [0.0, 11.02, 10.39], [1.95, 4.14, 11.78], [1.95, 1.38, 11.78], [0.0, 0.0, 13.16], [1.95, 2.76, 13.16], [0.0, 2.76, 13.16], [1.95, 1.38, 14.54], [1.95, 4.14, 14.54], [0.0, 2.76, 15.92], [-5.85, 5.52, 15.92], [0.0, 0.0, 15.92], [1.95, 4.14, 17.3], [1.95, 1.38, 17.3], [0.0, 0.0, 18.68], [1.95, 2.76, 18.68], [0.0, 2.76, 18.68], [1.95, 1.43, 20.16], [1.97, 4.19, 19.97], [-0.02, 2.77, 21.32], [-5.88, 5.54, 21.48], [0.01, 11.0, 21.4], [1.97, 3.82, 22.53], [-5.86, 6.52, 23.1], [0.01, 0.03, 24.54], [1.97, 2.81, 23.98], [0.02, 2.6, 24.14], [2.03, 4.13, 25.24], [-5.85, 4.44, 6.58], [0.0, 5.59, 7.66], [1.95, 8.55, 7.61], [0.0, 8.12, 7.49], [1.95, 6.72, 8.9], [1.95, 9.48, 9.16], [0.0, 8.31, 10.43], [1.95, 5.58, 10.39], [0.0, 5.5, 10.39], [1.95, 9.66, 11.78], [1.95, 6.9, 11.78], [0.0, 5.52, 13.16], [1.95, 8.28, 13.16], [0.0, 8.28, 13.16], [1.95, 6.9, 14.54], [1.95, 9.66, 14.54], [0.0, 8.28, 15.92], [1.95, 5.52, 15.92], [0.0, 5.52, 15.92], [1.95, 9.66, 17.3], [1.95, 6.9, 17.3], [0.0, 5.52, 18.68], [1.95, 8.28, 18.68], [0.0, 8.28, 18.68], [1.96, 6.95, 20.17], [-5.85, 4.18, 19.97], [-0.02, 8.29, 21.33], [1.9, 5.54, 21.47], [0.02, 5.48, 21.39], [1.94, 9.35, 22.55], [1.94, 6.51, 23.11], [0.05, 5.51, 24.66], [1.92, 8.33, 24.0], [-0.03, 8.05, 24.11], [1.88, 9.58, 25.28], [-1.95, 4.44, 6.58], [3.9, 5.59, 7.66], [-1.95, 3.03, 7.61], [3.9, 8.12, 7.49], [5.85, 6.72, 8.9], [-1.95, 3.96, 9.16], [-3.9, 2.79, 10.43], [5.85, 5.58, 10.39], [3.9, 5.5, 10.39], [-1.95, 4.14, 11.78], [5.85, 6.9, 11.78], [3.9, 5.52, 13.16], [-1.95, 2.76, 13.16], [3.9, 8.28, 13.16], [5.85, 6.9, 14.54], [-1.95, 4.14, 14.54], [3.9, 8.28, 15.92], [5.85, 5.52, 15.92], [3.9, 5.52, 15.92], [-1.95, 4.14, 17.3], [5.85, 6.9, 17.3], [3.9, 5.52, 18.68], [-1.95, 2.76, 18.68], [3.9, 8.28, 18.68], [-1.95, 1.42, 20.15], [-1.95, 4.17, 19.97], [-3.9, 2.78, 21.32], [5.83, 5.54, 21.47], [3.91, 5.5, 21.45], [-1.95, 3.83, 22.53], [5.89, 6.56, 23.07], [3.92, 5.57, 24.41], [-1.94, 2.85, 24.01], [3.92, 8.09, 24.13], [-1.93, 4.19, 25.24], [-6.03, 5.43, 43.77], [4.28, 6.85, 43.55], [5.93, 5.4, 43.7], [-2.12, 6.12, 43.51], [0.01, 1.19, 43.39], [-0.03, 6.79, 43.39], [2.1, 7.65, 43.46], [1.71, 2.65, 43.19], [-4.31, 6.71, 43.25], [-1.92, 2.67, 43.18], [1.71, 9.48, 42.12], [0.23, 5.26, 41.94], [3.82, 5.65, 41.85], [-0.32, 8.22, 41.83], [5.81, 4.36, 41.75], [-1.99, 4.46, 41.86], [-3.63, 8.25, 41.64], [0.04, 0.08, 41.53], [-4.19, 5.23, 41.6], [2.2, 3.98, 41.54], [-2.11, 2.74, 40.23], [0.28, 6.76, 40.09], [2.1, 8.28, 40.16], [1.76, 2.36, 39.98], [-3.92, 6.8, 39.91], [3.88, 6.81, 39.89], [-1.81, 5.72, 39.84], [5.64, 5.33, 39.67], [-0.32, 1.32, 39.69], [2.01, 5.37, 39.6], [-2.25, 4.04, 38.32], [-3.67, 8.38, 38.27], [-0.1, 7.96, 38.27], [-4.26, 5.38, 38.15], [1.92, 9.24, 38.1], [1.93, 3.66, 38.1], [-7.5, 5.38, 38.06], [3.94, 7.96, 37.93], [-0.29, 2.86, 37.93], [-1.7, 9.56, 37.89], [1.8, 5.37, 36.6], [-3.65, 6.84, 36.51], [-1.8, 5.33, 36.52], [5.66, 5.72, 36.39], [-0.03, 6.81, 36.29], [-0.03, 1.29, 36.29], [2.08, 2.38, 36.2], [1.74, 8.29, 36.07], [3.59, 6.78, 36.08], [-1.86, 8.24, 35.99], [1.65, 4.06, 34.7], [0.23, 10.76, 34.65], [-4.0, 5.66, 34.65], [-0.36, 2.73, 34.53], [-1.98, 4.38, 34.48], [5.82, 4.43, 34.49], [-3.6, 2.73, 34.44], [0.04, 5.66, 34.32], [3.62, 5.24, 34.31], [-5.61, 4.06, 34.27], [-2.1, 8.24, 32.98], [0.26, 1.26, 32.89], [2.1, 2.77, 32.9], [1.76, 7.9, 32.77], [3.88, 6.81, 32.68], [-3.93, 6.81, 32.68], [5.99, 5.72, 32.58], [-2.16, 5.33, 32.45], [-0.31, 6.84, 32.46], [-5.76, 5.38, 32.37], [5.55, 4.05, 31.08], [-3.65, 2.87, 31.03], [-0.12, 2.46, 31.05], [3.53, 5.39, 30.86], [1.92, 3.72, 30.92], [1.92, 9.18, 30.88], [0.31, 5.37, 30.84], [-3.87, 7.96, 30.73], [-0.26, 8.4, 30.73], [-1.66, 4.06, 30.72], [-6.05, 5.41, 29.35], [4.17, 6.9, 29.23], [6.01, 5.43, 29.36], [-2.09, 5.79, 29.22], [-0.03, 1.32, 29.0], [0.02, 6.88, 28.98], [2.12, 7.9, 28.96], [1.7, 2.8, 28.88], [-4.19, 6.83, 28.81], [-1.86, 2.77, 28.71], [1.59, 9.67, 27.52], [0.18, 5.29, 27.28], [3.89, 5.79, 27.24], [-0.32, 8.47, 27.58], [5.86, 4.36, 27.41], [-1.96, 4.5, 27.47], [4.15, 2.95, 27.52], [0.0, 0.23, 27.01], [-4.06, 5.21, 27.14], [2.33, 4.27, 27.38]], "largest_force_eV_per_A": 0.031}, "notes_on_the_results": {"warnings": ["SrTiO₃'s bare levels, and so the dipole, are those of its partly filled plane, and may be far from a real surface's. So may the line-up, where the crystals hardly bond.", "In the slab of Dy₂O₃, the elements' potentials have shifted from the bulk's by amounts that differ by 0.38 eV, and their mean places its edges."]}, "run_times": ["structure search with the learned potential PET-MAD and D3 (240 atoms): 903 s on 16 vCPUs (AMD EPYC).", "r²SCAN+rVV10 potentials and edges of a bulk crystal in our DFT code, 2 runs (5 to 40 atoms): 4 to 9 s each on 16 vCPUs (AMD EPYC).", "HSE06 band edges of a bulk crystal in our DFT code (5 atoms): 5 s on 16 vCPUs (Intel Xeon).", "HSE06 band edges of a bulk crystal in our DFT code (40 atoms): 116 s on 60 vCPUs (AMD EPYC).", "r²SCAN+rVV10 relaxation of a slab in our DFT code, 5 runs (100 to 240 atoms): 89 to 944 s each on 16 vCPUs (AMD EPYC).", "r²SCAN+rVV10 single point of a slab in our DFT code, 2 runs (240 atoms): 381 s each on 60 vCPUs (Intel Xeon).", "r²SCAN+rVV10 single point of a slab in our DFT code, 3 runs (100 to 140 atoms): 144 to 244 s each on 16 vCPUs (AMD EPYC)."]}